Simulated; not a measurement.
{"material": "I4/mmm BaO₂(001) on Cmcm Ta₃N₅(110)", "family": "junctions of semiconductors and insulators", "design": {"substrate": "Ta3N5", "film": "BaO2", "fit": 1}, "method": "One abrupt interface between two stoichiometric slabs in vacuum, at 0 K, with the film strained to the substrate. Indices are on the axes of each space group's standard setting. Each crystal was relaxed beforehand in r²SCAN+rVV10 in VASP. The learned potential PET-MAD ranked its faces and endings, and with D3 chose the arrangement, and but for magnetic metals and some other magnets set the film's thinning and inner displacements and each slab's far face, which DFT holds as they are. r²SCAN+rVV10 in our DFT code (PAW, 480 eV, dipole correction) relaxed up to 6 Å on each side of the interface, and the same atoms of each slab alone, for up to three pairs of endings. The values are those of the pair with the highest work of separation less the cost of its two cuts, which is the potential's less what the bare slabs gain in DFT. Band edges are those of the unstrained bulk crystals in HSE06, plus any spin–orbit shift from r²SCAN in VASP, lined up by the atoms' potentials in each slab's middle, and followed to the interface along any field there.", "check_against_measurements": {"summary": "The valence offsets were compared with published measurements on 103 pairs, whatever face was measured, and the conduction offsets on 40, many of them derived from measured gaps. They were 0.91 and 0.93 eV off (root mean square). Half of the valence offsets were within 0.38 eV, but 19 missed by over 1 eV, and the worst by 3.9 eV. Sorted afterwards, those with a face that is said to be made neutral by a partly filled plane, or with a warning of a field, did no better than predicting no change, and those with a gap of over 6 eV were about 1.2 eV off. The work and the dipole are unchecked. About a fifth of the library was added after this comparison: most of its magnets, ordered alloys and semimetals, every crystal of over 24 atoms, and those with Pr, Nd or a noble gas.", "properties": {"valence offset": {"bar": "missed, with a mean error in a change of 0.92 eV, against a bar of 0.35 and 1.76 for predicting no change", "least_change_taken_as_resolved": "0.95 eV"}, "conduction offset": {"bar": "missed, with a mean error in a change of 0.70 eV, against a bar of 0.35 and 1.42 for predicting no change", "least_change_taken_as_resolved": "0.95 eV"}}}, "known_limit": "Our DFT code often warns that a k-mesh, which is shifted off Γ, lacks the crystal's symmetry. For 107 bulk crystals with that warning, the HSE06 gaps were within 0.1 eV of VASP's. Its effect on the slabs is untested.", "warnings": ["Nothing tests how far the two crystals would react in time, or whether this interface could be grown. Other faces, endings or oxygen contents can give very different values."], "caution": "Some of these results are doubtful; see the notes after them.", "substrate": {"formula": "Ta3N5", "space_group": "Cmcm", "lattice_lengths_A": [3.874, 10.24, 10.272], "face": "(110)", "cells_in_the_ending": 1, "outer_planes_before_relaxing": "N₃, Ta₃ at 0.6 Å, N₂ at 0.9 Å, N₂ at 1.3 Å", "on_the_relaxed_bare_face": "each element's outermost atom lies at a depth of 0.0 Å for N and 0.5 Å for Ta", "hse06_gap_eV": 2.24, "r2scan_rvv10_gap_without_spin_orbit_coupling_eV": 1.58, "spin_orbit_coupling_included": true, "bare_ionisation_energy_eV": 6.24, "bare_electron_affinity_eV": 4.01}, "film": {"formula": "BaO2", "space_group": "I4/mmm", "lattice_lengths_A": [3.79, 3.79, 6.813], "face": "(001)", "cells_in_the_ending": 1, "outer_planes_before_relaxing": "O, Ba at 0.7 Å, O at 1.5 Å", "on_the_relaxed_bare_face": "each element's outermost atom lies at a depth of 0.0 Å for O and 0.8 Å for Ba", "note": "The lattice lengths are the unstrained crystal's, and the bare levels the strained film's.", "hse06_gap_eV": 3.86, "r2scan_rvv10_gap_without_spin_orbit_coupling_eV": 2.68, "spin_orbit_coupling_included": true, "bare_ionisation_energy_eV": 5.51, "bare_electron_affinity_eV": 1.65}, "fit": "4 cells of BaO₂(001) on 1 of Ta₃N₅(110), with [110] along [1-10], in 56.2 Å² and 184 atoms; the film is strained by +2.1% and −4.2% in the plane and +0.9% along its normal", "values": {"valence_offset_eV": -0.61, "conduction_offset_eV": 1.01, "work_of_separation_J_per_m2": 0.69, "shortest_distance_across_A": 1.82, "interface_dipole_eV": -1.35, "alignment": "straddling (type I), with the lower conduction edge in Ta₃N₅ and the higher valence edge in Ta₃N₅"}, "standard_errors": {}, "definitions": {"valence_offset_eV": "The film's valence edge less the substrate's.", "conduction_offset_eV": "The film's conduction edge less the substrate's.", "work_of_separation_J_per_m2": "The energy to part the interface into two relaxed slabs, with the film still strained.", "shortest_distance_across_A": "The shortest distance between an atom of the substrate and one of the film.", "interface_dipole_eV": "How far joining raises the film's levels against the substrate's, from where a common vacuum level puts them."}, "search": ["the learned potential PET-MAD, with D3's dispersion, relaxed 32 placings, and has a work of separation of 1.05 J/m² for this one", "Ta₃N₅ ends, before relaxing and in one cell of its face, in N₃, Ta₃ at 0.6 Å, N₂ at 0.9 Å, N₂ at 1.3 Å", "BaO₂ ends, before relaxing and in one cell of its face, in O, Ba at 0.7 Å, O at 1.5 Å"], "other_endings": [], "bonding": "shortest distance across 1.82 Å (O–Ta, the film's atom first); contacts within 1.17 times their covalent radii and 0.7 Å of both atoms' shortest: O–Ta 3.6 per nm² at 1.82–2.04 Å, Ba–N 1.8 per nm² at 2.83 Å, Ba–Ta 1.8 per nm² at 3.69 Å", "structure": {"cell_A": [[5.474, 0.0, 0.0], [0.0, 10.272, 0.0], [0.0, 0.0, 60.48]], "symbols": "N N N Ta Ta Ta N N N N Ta Ta Ta N N N N N N Ta Ta Ta N N N N Ta Ta Ta N N N N N N Ta Ta Ta N N N N Ta Ta Ta N N N N N N Ta Ta Ta N N N N Ta Ta Ta N N N N N N Ta Ta Ta N N N N Ta Ta Ta N N N N N N Ta Ta Ta N N N N Ta Ta Ta N N N N N N Ta Ta Ta N N N N Ta Ta Ta N N N O Ba O O Ba O O Ba O O Ba O O Ba O O Ba O O Ba O O Ba O O Ba O O Ba O O Ba O O Ba O O Ba O O Ba O O Ba O O Ba O O Ba O O Ba O O Ba O O Ba O O Ba O O Ba O O Ba O O Ba O", "substrate_atoms": 112, "positions_from_the_learned_potential_A": [[0.02, 9.51, 7.84], [0.02, 5.9, 7.84], [0.72, 2.57, 8.14], [0.86, 7.7, 8.38], [1.36, 4.5, 8.56], [1.37, 0.64, 8.56], [2.43, 9.01, 8.68], [2.42, 6.4, 8.68], [3.3, 1.21, 9.04], [3.3, 3.93, 9.04], [4.07, 5.76, 9.32], [4.07, 9.65, 9.32], [4.64, 2.57, 9.6], [5.16, 7.7, 9.87], [0.37, 0.75, 10.13], [0.37, 4.38, 10.13], [3.91, 9.51, 11.43], [3.91, 5.9, 11.43], [4.57, 2.57, 11.69], [4.96, 7.7, 11.89], [0.09, 4.53, 12.12], [0.09, 0.61, 12.12], [0.92, 9.05, 12.47], [0.92, 6.36, 12.47], [1.83, 1.22, 12.74], [1.83, 3.91, 12.74], [2.66, 5.75, 13.06], [2.66, 9.66, 13.06], [3.27, 2.57, 13.28], [3.65, 7.7, 13.43], [4.33, 0.76, 13.69], [4.33, 4.38, 13.69], [2.53, 9.52, 15.08], [2.53, 5.89, 15.08], [3.21, 2.57, 15.34], [3.6, 7.7, 15.48], [4.2, 4.52, 15.71], [4.2, 0.62, 15.71], [5.03, 9.05, 16.02], [5.03, 6.36, 16.02], [0.46, 1.22, 16.36], [0.46, 3.91, 16.36], [1.29, 5.75, 16.68], [1.29, 9.66, 16.68], [1.89, 2.57, 16.91], [2.28, 7.7, 17.05], [2.96, 0.76, 17.31], [2.96, 4.38, 17.31], [1.16, 9.52, 18.7], [1.16, 5.89, 18.7], [1.84, 2.57, 18.96], [2.23, 7.7, 19.1], [2.83, 4.52, 19.33], [2.83, 0.62, 19.33], [3.66, 9.05, 19.65], [3.66, 6.36, 19.65], [4.56, 1.22, 19.99], [4.56, 3.91, 19.99], [5.39, 5.75, 20.3], [5.39, 9.66, 20.3], [0.52, 2.57, 20.53], [0.91, 7.7, 20.68], [1.59, 0.76, 20.94], [1.59, 4.38, 20.94], [5.26, 9.52, 22.32], [5.26, 5.89, 22.32], [0.47, 2.57, 22.58], [0.86, 7.7, 22.73], [1.46, 4.52, 22.96], [1.46, 0.62, 22.96], [2.29, 9.05, 23.27], [2.29, 6.36, 23.27], [3.19, 1.22, 23.61], [3.19, 3.91, 23.61], [4.02, 5.75, 23.93], [4.02, 9.66, 23.93], [4.63, 2.57, 24.15], [5.01, 7.7, 24.3], [0.22, 0.76, 24.56], [0.22, 4.38, 24.56], [3.89, 9.52, 25.95], [3.89, 5.89, 25.95], [4.58, 2.57, 26.21], [4.96, 7.7, 26.35], [0.09, 4.52, 26.58], [0.09, 0.62, 26.58], [0.91, 9.05, 26.9], [0.92, 6.36, 26.87], [1.82, 1.23, 27.16], [1.81, 3.91, 27.17], [2.66, 5.78, 27.59], [2.66, 9.63, 27.6], [3.23, 2.56, 27.69], [3.61, 7.7, 27.92], [4.29, 0.75, 28.16], [4.3, 4.4, 28.17], [2.48, 9.53, 29.57], [2.42, 5.88, 29.57], [3.09, 2.57, 29.67], [3.46, 7.74, 30.1], [4.14, 4.54, 30.26], [4.11, 0.59, 30.26], [4.88, 9.06, 30.69], [4.92, 6.35, 30.65], [0.38, 1.25, 30.71], [0.31, 3.9, 30.96], [1.28, 5.77, 31.23], [1.19, 9.68, 31.35], [1.89, 2.55, 31.13], [2.04, 7.71, 31.48], [2.82, 0.92, 31.81], [2.81, 4.29, 31.76], [4.19, 5.04, 52.64], [1.45, 5.04, 51.88], [4.19, 5.04, 51.15], [1.45, 5.05, 49.22], [4.19, 5.04, 48.48], [1.46, 5.04, 47.74], [4.19, 5.04, 45.8], [1.46, 5.04, 45.05], [4.19, 5.04, 44.31], [1.46, 5.04, 42.37], [4.19, 5.04, 41.62], [1.46, 5.04, 40.87], [4.19, 5.04, 38.93], [1.44, 5.04, 38.24], [4.18, 5.04, 37.45], [1.34, 4.94, 34.39], [4.07, 5.0, 34.15], [0.96, 5.73, 33.24], [4.19, 10.17, 52.64], [1.45, 10.17, 51.88], [4.19, 10.17, 51.15], [1.45, 10.18, 49.22], [4.19, 10.18, 48.48], [1.46, 10.18, 47.74], [4.19, 10.18, 45.8], [1.46, 10.18, 45.05], [4.19, 10.18, 44.31], [1.46, 10.18, 42.37], [4.19, 10.18, 41.62], [1.46, 10.18, 40.87], [4.19, 10.18, 38.93], [1.48, 10.18, 38.12], [4.24, 10.17, 37.46], [1.61, 10.22, 35.68], [4.16, 10.13, 34.74], [0.79, 9.78, 33.13], [1.45, 7.6, 52.64], [4.19, 7.6, 51.88], [1.45, 7.61, 51.15], [4.19, 7.61, 49.22], [1.45, 7.61, 48.48], [4.19, 7.61, 47.74], [1.46, 7.61, 45.8], [4.19, 7.61, 45.05], [1.46, 7.61, 44.31], [4.19, 7.61, 42.37], [1.46, 7.61, 41.62], [4.19, 7.61, 40.87], [1.46, 7.61, 38.93], [4.18, 7.6, 38.11], [1.42, 7.54, 37.46], [4.12, 7.45, 35.51], [1.4, 7.83, 34.77], [4.01, 7.64, 34.06], [1.45, 2.47, 52.64], [4.19, 2.47, 51.88], [1.45, 2.47, 51.15], [4.19, 2.48, 49.22], [1.45, 2.47, 48.48], [4.19, 2.48, 47.74], [1.46, 2.48, 45.8], [4.19, 2.48, 45.05], [1.46, 2.48, 44.31], [4.19, 2.48, 42.37], [1.46, 2.48, 41.62], [4.19, 2.48, 40.87], [1.46, 2.48, 38.93], [4.19, 2.47, 38.11], [1.45, 2.55, 37.45], [4.22, 2.6, 35.51], [1.43, 2.14, 34.74], [4.23, 2.37, 34.06]], "relaxed_positions_A": [[0.02, 9.51, 7.84], [0.02, 5.9, 7.84], [0.72, 2.57, 8.14], [0.86, 7.7, 8.38], [1.36, 4.5, 8.56], [1.37, 0.64, 8.56], [2.43, 9.01, 8.68], [2.42, 6.4, 8.68], [3.3, 1.21, 9.04], [3.3, 3.93, 9.04], [4.07, 5.76, 9.32], [4.07, 9.65, 9.32], [4.64, 2.57, 9.6], [5.16, 7.7, 9.87], [0.37, 0.75, 10.13], [0.37, 4.38, 10.13], [3.91, 9.51, 11.43], [3.91, 5.9, 11.43], [4.57, 2.57, 11.69], [4.96, 7.7, 11.89], [0.09, 4.53, 12.12], [0.09, 0.61, 12.12], [0.92, 9.05, 12.47], [0.92, 6.36, 12.47], [1.83, 1.22, 12.74], [1.83, 3.91, 12.74], [2.66, 5.75, 13.06], [2.66, 9.66, 13.06], [3.27, 2.57, 13.28], [3.65, 7.7, 13.43], [4.33, 0.76, 13.69], [4.33, 4.38, 13.69], [2.53, 9.52, 15.08], [2.53, 5.89, 15.08], [3.21, 2.57, 15.34], [3.6, 7.7, 15.48], [4.2, 4.52, 15.71], [4.2, 0.62, 15.71], [5.03, 9.05, 16.02], [5.03, 6.36, 16.02], [0.46, 1.22, 16.36], [0.46, 3.91, 16.36], [1.29, 5.75, 16.68], [1.29, 9.66, 16.68], [1.89, 2.57, 16.91], [2.28, 7.7, 17.05], [2.96, 0.76, 17.31], [2.96, 4.38, 17.31], [1.16, 9.52, 18.7], [1.16, 5.89, 18.7], [1.84, 2.57, 18.96], [2.23, 7.7, 19.1], [2.83, 4.52, 19.33], [2.83, 0.62, 19.33], [3.66, 9.05, 19.65], [3.66, 6.36, 19.65], [4.56, 1.22, 19.99], [4.56, 3.91, 19.99], [5.39, 5.75, 20.3], [5.39, 9.66, 20.3], [0.52, 2.57, 20.53], [0.91, 7.7, 20.68], [1.59, 0.76, 20.94], [1.59, 4.38, 20.94], [5.26, 9.52, 22.32], [5.26, 5.89, 22.32], [0.47, 2.57, 22.58], [0.86, 7.7, 22.73], [1.46, 4.52, 22.96], [1.46, 0.62, 22.96], [2.29, 9.05, 23.27], [2.29, 6.36, 23.27], [3.19, 1.22, 23.61], [3.19, 3.91, 23.61], [4.02, 5.75, 23.93], [4.02, 9.66, 23.93], [4.63, 2.57, 24.15], [5.01, 7.7, 24.3], [0.22, 0.76, 24.56], [0.22, 4.38, 24.56], [3.89, 9.52, 25.95], [3.89, 5.89, 25.95], [4.58, 2.57, 26.21], [4.96, 7.7, 26.35], [0.09, 4.52, 26.58], [0.09, 0.62, 26.58], [0.91, 9.05, 26.91], [0.92, 6.36, 26.89], [1.82, 1.22, 27.19], [1.82, 3.92, 27.2], [2.66, 5.77, 27.57], [2.66, 9.64, 27.58], [3.24, 2.57, 27.68], [3.63, 7.69, 27.94], [4.31, 0.75, 28.17], [4.32, 4.4, 28.18], [2.49, 9.53, 29.58], [2.45, 5.88, 29.59], [3.16, 2.57, 29.68], [3.5, 7.74, 30.05], [4.18, 4.55, 30.23], [4.14, 0.6, 30.23], [4.94, 9.05, 30.61], [4.96, 6.37, 30.65], [0.39, 1.26, 30.79], [0.37, 3.89, 30.88], [1.32, 5.82, 31.25], [1.23, 9.65, 31.37], [1.96, 2.58, 31.13], [2.07, 7.7, 31.49], [2.83, 0.9, 31.79], [2.84, 4.28, 31.77], [4.17, 5.02, 52.6], [1.43, 5.02, 51.84], [4.17, 5.02, 51.11], [1.43, 5.03, 49.19], [4.17, 5.03, 48.44], [1.44, 5.03, 47.71], [4.17, 5.03, 45.76], [1.44, 5.03, 45.02], [4.17, 5.03, 44.27], [1.43, 5.03, 42.33], [4.17, 5.03, 41.58], [1.44, 5.03, 40.83], [4.17, 5.03, 38.89], [1.42, 5.03, 38.23], [4.15, 5.03, 37.4], [1.34, 4.93, 34.43], [4.07, 4.98, 34.22], [0.93, 5.68, 33.25], [4.17, 10.16, 52.6], [1.43, 10.16, 51.84], [4.17, 10.16, 51.11], [1.43, 10.17, 49.19], [4.17, 10.16, 48.44], [1.44, 10.17, 47.71], [4.17, 10.17, 45.76], [1.44, 10.17, 45.02], [4.17, 10.17, 44.27], [1.43, 10.17, 42.33], [4.17, 10.17, 41.58], [1.44, 10.17, 40.83], [4.17, 10.17, 38.89], [1.46, 10.17, 38.12], [4.26, 10.16, 37.43], [1.68, 10.2, 35.65], [4.14, 10.13, 34.71], [0.79, 9.73, 33.14], [1.43, 7.59, 52.6], [4.17, 7.59, 51.84], [1.43, 7.59, 51.11], [4.17, 7.6, 49.19], [1.43, 7.6, 48.44], [4.17, 7.6, 47.71], [1.43, 7.6, 45.76], [4.17, 7.6, 45.02], [1.44, 7.6, 44.27], [4.17, 7.6, 42.33], [1.44, 7.6, 41.58], [4.17, 7.6, 40.83], [1.43, 7.6, 38.89], [4.15, 7.59, 38.12], [1.41, 7.54, 37.42], [4.13, 7.45, 35.47], [1.38, 7.78, 34.77], [4.0, 7.61, 34.03], [1.43, 2.45, 52.6], [4.17, 2.45, 51.84], [1.43, 2.46, 51.11], [4.17, 2.46, 49.19], [1.43, 2.46, 48.44], [4.17, 2.46, 47.71], [1.43, 2.46, 45.76], [4.17, 2.46, 45.02], [1.44, 2.46, 44.27], [4.17, 2.46, 42.33], [1.44, 2.46, 41.58], [4.17, 2.46, 40.83], [1.43, 2.46, 38.89], [4.17, 2.46, 38.11], [1.43, 2.54, 37.41], [4.21, 2.54, 35.48], [1.41, 2.17, 34.76], [4.2, 2.37, 34.02]], "largest_force_eV_per_A": 0.063}, "notes_on_the_results": {"warnings": ["The joined cell has next to no gap in r²SCAN, so the offsets depend on how the states there are filled.", "The crystals have begun to react or mix, and the values include that. These atoms have lost at least half of their shortest bonds to their own crystal, and are bonded to the other: 1 O of BaO₂ (from O to Ta)."]}, "run_times": ["structure search with the learned potential PET-MAD and D3 (184 atoms): 506 s on 16 vCPUs (AMD EPYC).", "r²SCAN+rVV10 potentials and edges of a bulk crystal in our DFT code, 2 runs (3 to 16 atoms): 4 to 6 s each on 16 vCPUs (AMD EPYC, Intel Xeon).", "HSE06 band edges of a bulk crystal in our DFT code, 2 runs (3 to 16 atoms): 8 to 13 s each on 16 vCPUs (AMD EPYC).", "r²SCAN+rVV10 relaxation of a slab in our DFT code, 3 runs (72 to 184 atoms): 61 to 1,060 s each on 16 vCPUs (AMD EPYC, Intel Xeon).", "r²SCAN+rVV10 single point of a slab in our DFT code, 3 runs (72 to 184 atoms): 15 to 213 s each on 16 vCPUs (AMD EPYC)."]}